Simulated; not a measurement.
{"material": "Fm-3m MgO(100) on R-3m UO₂F₂(0001)", "family": "junctions of semiconductors and insulators", "design": {"substrate": "UO2F2", "film": "MgO", "fit": 1}, "method": "One abrupt interface between two stoichiometric slabs in vacuum, at 0 K, with the film strained to the substrate. Indices are on the axes of each space group's standard setting. Each crystal was relaxed beforehand in r²SCAN+rVV10 in VASP. The learned potential PET-MAD ranked its faces and endings, and with D3 chose the arrangement, and but for magnetic metals and some other magnets set the film's thinning and inner displacements and each slab's far face, which DFT holds as they are. r²SCAN+rVV10 in our DFT code (PAW, 480 eV, dipole correction) relaxed up to 6 Å on each side of the interface, and the same atoms of each slab alone, for up to three pairs of endings. The values are those of the pair with the highest work of separation less the cost of its two cuts, which is the potential's less what the bare slabs gain in DFT. Band edges are those of the unstrained bulk crystals in HSE06, plus any spin–orbit shift from r²SCAN in VASP, lined up by the atoms' potentials in each slab's middle, and followed to the interface along any field there.", "check_against_measurements": {"summary": "The valence offsets were compared with published measurements on 103 pairs, whatever face was measured, and the conduction offsets on 40, many of them derived from measured gaps. They were 0.91 and 0.93 eV off (root mean square). Half of the valence offsets were within 0.38 eV, but 19 missed by over 1 eV, and the worst by 3.9 eV. Sorted afterwards, those with a face that is said to be made neutral by a partly filled plane, or with a warning of a field, did no better than predicting no change, and those with a gap of over 6 eV were about 1.2 eV off. The work and the dipole are unchecked. About a fifth of the library was added after this comparison: most of its magnets, ordered alloys and semimetals, every crystal of over 24 atoms, and those with Pr, Nd or a noble gas.", "properties": {"valence offset": {"bar": "missed, with a mean error in a change of 0.92 eV, against a bar of 0.35 and 1.76 for predicting no change", "least_change_taken_as_resolved": "0.95 eV"}, "conduction offset": {"bar": "missed, with a mean error in a change of 0.70 eV, against a bar of 0.35 and 1.42 for predicting no change", "least_change_taken_as_resolved": "0.95 eV"}}}, "known_limit": "Our DFT code often warns that a k-mesh, which is shifted off Γ, lacks the crystal's symmetry. For 107 bulk crystals with that warning, the HSE06 gaps were within 0.1 eV of VASP's. Its effect on the slabs is untested.", "warnings": ["Nothing tests how far the two crystals would react in time, or whether this interface could be grown. Other faces, endings or oxygen contents can give very different values."], "caution": "Some of these results are doubtful; see the notes after them.", "substrate": {"formula": "UO2F2", "space_group": "R-3m", "lattice_lengths_A": [4.2, 4.2, 14.822], "face": "(0001)", "cells_in_the_ending": 1, "outer_planes_before_relaxing": "O, UF₂ at 1.8 Å", "on_the_relaxed_bare_face": "each element's outermost atom lies at a depth of 0.0 Å for O, 1.7 Å for F and 1.7 Å for U", "hse06_gap_eV": 4.31, "r2scan_rvv10_gap_without_spin_orbit_coupling_eV": 2.63, "spin_orbit_coupling_included": true, "bare_ionisation_energy_eV": 9.97, "bare_electron_affinity_eV": 5.66}, "film": {"formula": "MgO", "space_group": "Fm-3m", "lattice_lengths_A": [4.185, 4.185, 4.185], "face": "(100)", "cells_in_the_ending": 1, "outer_planes_before_relaxing": "MgO, MgO at 2.1 Å", "on_the_relaxed_bare_face": "each element's outermost atom lies at a depth of 0.0 Å for O and 0.0 Å for Mg", "note": "The lattice lengths are the unstrained crystal's, and the bare levels the strained film's.", "hse06_gap_eV": 6.69, "r2scan_rvv10_gap_without_spin_orbit_coupling_eV": 5.78, "spin_orbit_coupling_included": false, "bare_ionisation_energy_eV": 6.38, "bare_electron_affinity_eV": -0.31}, "fit": "5 cells of MgO(100) on 3 of UO₂F₂(0001), with [001] along [1-210], in 45.8 Å² and 150 atoms; the film is strained by +4.3% and +0.4% in the plane and −1.0% along its normal", "values": {"valence_offset_eV": 2.46, "conduction_offset_eV": 4.84, "work_of_separation_J_per_m2": 0.31, "shortest_distance_across_A": 2.2, "interface_dipole_eV": -1.13, "alignment": "staggered (type II), with the lower conduction edge in UO₂F₂ and the higher valence edge in MgO"}, "standard_errors": {}, "definitions": {"valence_offset_eV": "The film's valence edge less the substrate's.", "conduction_offset_eV": "The film's conduction edge less the substrate's.", "work_of_separation_J_per_m2": "The energy to part the interface into two relaxed slabs, with the film still strained.", "shortest_distance_across_A": "The shortest distance between an atom of the substrate and one of the film.", "interface_dipole_eV": "How far joining raises the film's levels against the substrate's, from where a common vacuum level puts them."}, "search": ["the learned potential PET-MAD, with D3's dispersion, relaxed 32 placings, and has a work of separation of 0.87 J/m² for this one", "UO₂F₂ ends, before relaxing and in one cell of its face, in O, UF₂ at 1.8 Å", "MgO ends, before relaxing and in one cell of its face, in MgO, MgO at 2.1 Å"], "other_endings": [], "bonding": "shortest distance across 2.20 Å (Mg–O, the film's atom first); contacts within 1.17 times their covalent radii and 0.7 Å of both atoms' shortest: Mg–O 6.5 per nm² at 2.20–2.39 Å", "structure": {"cell_A": [[4.2, 0.0, 0.0], [-2.1, 10.913, 0.0], [0.0, 0.0, 50.4]], "symbols": "O F U F O O F U F O O F U F O O F U F O O F U F O O F U F O O F U F O O F U F O O F U F O O F U F O O F U F O O F U F O Mg O Mg O Mg O Mg O Mg O Mg O Mg O Mg O Mg O Mg O Mg O Mg O Mg O Mg O Mg O Mg O Mg O Mg O Mg O Mg O Mg O Mg O Mg O Mg O Mg O Mg O Mg O Mg O Mg O Mg O Mg O Mg O Mg O Mg O Mg O Mg O Mg O Mg O Mg O Mg O Mg O Mg O Mg O Mg O Mg O", "substrate_atoms": 60, "positions_from_the_learned_potential_A": [[-2.09, 10.9, 6.56], [0.0, 2.41, 8.3], [-2.1, 10.9, 8.31], [2.1, 1.2, 8.34], [-2.09, 10.91, 10.07], [-0.0, 2.42, 11.55], [2.1, 1.21, 13.28], [-0.0, 2.42, 13.31], [4.2, 0.0, 13.34], [0.0, 2.42, 15.08], [2.1, 1.21, 16.49], [4.2, 0.0, 18.22], [2.1, 1.21, 18.25], [-0.0, 2.42, 18.28], [2.1, 1.31, 20.01], [2.09, 4.29, 21.89], [-0.02, 2.55, 23.1], [-0.01, 0.07, 23.06], [2.09, 1.28, 22.96], [4.18, 0.08, 24.86], [2.11, 3.62, 6.56], [2.1, 6.05, 8.3], [2.1, 3.63, 8.31], [0.0, 4.84, 8.34], [2.11, 3.63, 10.07], [2.1, 6.06, 11.55], [-0.0, 4.85, 13.28], [2.1, 6.06, 13.31], [2.1, 3.64, 13.34], [2.1, 6.06, 15.08], [-0.0, 4.85, 16.49], [2.1, 3.64, 18.22], [-0.0, 4.85, 18.25], [2.1, 6.06, 18.28], [0.0, 4.81, 20.0], [-0.01, 6.82, 21.89], [2.08, 6.22, 24.13], [2.09, 3.67, 23.53], [-0.02, 4.83, 24.12], [2.08, 2.89, 25.14], [0.01, 7.26, 6.56], [0.0, 9.69, 8.3], [0.0, 7.27, 8.31], [2.1, 8.47, 8.34], [0.01, 7.27, 10.07], [-0.0, 9.7, 11.55], [2.1, 8.49, 13.28], [-0.0, 9.7, 13.31], [-0.0, 7.28, 13.34], [0.0, 9.7, 15.08], [2.1, 8.49, 16.49], [-0.0, 7.28, 18.22], [2.1, 8.49, 18.25], [-0.0, 9.7, 18.28], [2.1, 8.44, 20.01], [4.19, 0.05, 21.3], [-0.02, 9.76, 22.94], [-0.01, 7.4, 23.54], [2.08, 8.51, 23.17], [-0.02, 8.18, 25.15], [-0.02, 8.79, 43.82], [2.08, 8.79, 43.84], [2.08, 8.8, 41.76], [-0.02, 8.79, 41.74], [-0.02, 8.8, 39.69], [2.08, 8.79, 39.67], [2.08, 8.8, 37.61], [2.08, 6.61, 37.61], [-0.02, 8.8, 35.54], [2.08, 8.8, 35.54], [2.08, 8.8, 33.47], [4.18, 0.07, 33.47], [-0.02, 8.8, 31.37], [2.08, 8.8, 31.43], [2.08, 8.81, 29.28], [-0.02, 8.79, 29.35], [-0.02, 8.79, 27.19], [2.08, 8.76, 27.28], [2.08, 2.25, 43.82], [-0.02, 2.25, 43.84], [-0.02, 2.25, 41.76], [2.08, 2.25, 41.74], [2.08, 2.25, 39.69], [-0.02, 2.25, 39.67], [-0.02, 2.25, 37.61], [4.18, 0.07, 37.61], [2.08, 2.25, 35.54], [-0.02, 2.25, 35.54], [-0.02, 2.25, 33.47], [-0.02, 4.43, 33.47], [2.08, 2.24, 31.37], [-0.02, 2.24, 31.43], [-0.02, 2.23, 29.28], [2.08, 2.25, 29.35], [2.08, 2.26, 27.18], [-0.02, 2.28, 27.28], [4.18, 0.06, 43.82], [2.08, 0.06, 43.84], [2.08, 0.07, 41.76], [4.18, 0.06, 41.74], [4.18, 0.07, 39.69], [2.08, 0.06, 39.67], [2.08, 0.07, 37.61], [-0.02, 8.8, 37.61], [4.18, 0.07, 35.54], [2.08, 0.07, 35.54], [2.08, 0.07, 33.47], [2.08, 2.25, 33.47], [4.18, 0.07, 31.36], [2.08, 0.07, 31.42], [2.08, 0.07, 29.26], [4.18, 0.06, 29.34], [4.18, 0.06, 27.1], [2.08, 0.06, 27.25], [2.08, 6.61, 43.82], [-0.02, 6.61, 43.84], [-0.02, 6.61, 41.76], [2.08, 6.61, 41.74], [2.08, 6.61, 39.69], [-0.02, 6.61, 39.67], [-0.02, 6.61, 37.61], [-0.02, 4.43, 37.61], [2.08, 6.61, 35.54], [-0.02, 6.61, 35.54], [-0.02, 6.61, 33.47], [-0.02, 8.8, 33.47], [2.08, 6.62, 31.38], [-0.02, 6.62, 31.44], [-0.02, 6.62, 29.32], [2.08, 6.62, 29.38], [2.08, 6.61, 27.27], [-0.02, 6.54, 27.31], [-0.02, 4.43, 43.82], [2.08, 4.43, 43.84], [2.08, 4.43, 41.76], [-0.02, 4.43, 41.74], [-0.02, 4.43, 39.69], [2.08, 4.43, 39.67], [2.08, 4.43, 37.61], [2.08, 2.25, 37.61], [-0.02, 4.43, 35.54], [2.08, 4.43, 35.54], [2.08, 4.43, 33.47], [2.08, 6.61, 33.47], [-0.02, 4.42, 31.38], [2.08, 4.43, 31.44], [2.08, 4.42, 29.32], [-0.02, 4.42, 29.38], [-0.02, 4.44, 27.28], [2.08, 4.5, 27.31]], "relaxed_positions_A": [[-2.09, 10.9, 6.56], [0.0, 2.41, 8.3], [-2.1, 10.9, 8.31], [2.1, 1.2, 8.34], [-2.09, 10.91, 10.07], [0.0, 2.42, 11.55], [2.1, 1.21, 13.28], [0.0, 2.42, 13.31], [4.2, 0.0, 13.34], [0.0, 2.42, 15.08], [2.1, 1.21, 16.49], [4.2, 0.0, 18.22], [2.1, 1.21, 18.25], [0.0, 2.42, 18.28], [2.1, 1.31, 20.0], [2.09, 4.29, 21.9], [-0.02, 2.54, 23.08], [-0.01, 0.07, 23.03], [2.09, 1.28, 22.95], [4.18, 0.08, 24.8], [2.11, 3.62, 6.56], [2.1, 6.05, 8.3], [2.1, 3.63, 8.31], [0.0, 4.84, 8.34], [2.11, 3.63, 10.07], [2.1, 6.06, 11.55], [0.0, 4.85, 13.28], [2.1, 6.06, 13.31], [2.1, 3.64, 13.34], [2.1, 6.06, 15.08], [0.0, 4.85, 16.49], [2.1, 3.64, 18.22], [0.0, 4.85, 18.25], [2.1, 6.06, 18.28], [-0.0, 4.79, 20.0], [-0.01, 6.82, 21.89], [2.08, 6.21, 24.04], [2.09, 3.67, 23.53], [-0.02, 4.84, 24.03], [2.08, 2.88, 25.11], [0.01, 7.26, 6.56], [0.0, 9.69, 8.3], [0.0, 7.27, 8.31], [2.1, 8.47, 8.34], [0.01, 7.27, 10.07], [0.0, 9.7, 11.55], [2.1, 8.49, 13.28], [0.0, 9.7, 13.31], [0.0, 7.28, 13.34], [0.0, 9.7, 15.08], [2.1, 8.49, 16.49], [0.0, 7.28, 18.22], [2.1, 8.49, 18.25], [0.0, 9.7, 18.28], [2.1, 8.43, 20.01], [4.19, 0.04, 21.28], [-0.01, 9.76, 22.91], [-0.02, 7.39, 23.54], [2.08, 8.53, 23.15], [-0.02, 8.18, 25.13], [-0.02, 8.8, 43.85], [2.08, 8.8, 43.87], [2.08, 8.8, 41.79], [-0.02, 8.8, 41.77], [-0.02, 8.8, 39.71], [2.08, 8.8, 39.7], [2.08, 8.8, 37.64], [2.08, 6.62, 37.64], [-0.02, 8.8, 35.57], [2.08, 8.8, 35.57], [2.08, 8.8, 33.5], [4.18, 0.07, 33.5], [-0.02, 8.81, 31.41], [2.08, 8.81, 31.42], [2.08, 8.81, 29.33], [-0.02, 8.79, 29.35], [-0.02, 8.79, 27.24], [2.08, 8.76, 27.27], [2.08, 2.25, 43.85], [-0.02, 2.25, 43.87], [-0.02, 2.26, 41.79], [2.08, 2.25, 41.77], [2.08, 2.26, 39.71], [-0.02, 2.26, 39.7], [-0.02, 2.26, 37.64], [4.18, 0.07, 37.64], [2.08, 2.26, 35.57], [-0.02, 2.26, 35.57], [-0.02, 2.26, 33.5], [-0.02, 4.44, 33.5], [2.08, 2.24, 31.41], [-0.02, 2.25, 31.42], [-0.02, 2.23, 29.32], [2.08, 2.25, 29.35], [2.08, 2.26, 27.23], [-0.02, 2.28, 27.27], [4.18, 0.07, 43.85], [2.08, 0.07, 43.87], [2.08, 0.07, 41.79], [4.18, 0.07, 41.77], [4.18, 0.07, 39.71], [2.08, 0.07, 39.7], [2.08, 0.07, 37.64], [-0.02, 8.8, 37.64], [4.18, 0.07, 35.57], [2.08, 0.07, 35.57], [2.08, 0.07, 33.5], [2.08, 2.26, 33.5], [4.18, 0.07, 31.41], [2.08, 0.07, 31.41], [2.08, 0.07, 29.3], [4.18, 0.07, 29.33], [4.18, 0.07, 27.19], [2.08, 0.07, 27.24], [2.08, 6.62, 43.85], [-0.02, 6.62, 43.87], [-0.02, 6.62, 41.79], [2.08, 6.62, 41.77], [2.08, 6.62, 39.71], [-0.02, 6.62, 39.7], [-0.02, 6.62, 37.64], [-0.02, 4.44, 37.64], [2.08, 6.62, 35.57], [-0.02, 6.62, 35.57], [-0.02, 6.62, 33.5], [-0.02, 8.8, 33.5], [2.08, 6.62, 31.43], [-0.02, 6.62, 31.43], [-0.02, 6.62, 29.36], [2.08, 6.62, 29.38], [2.08, 6.61, 27.33], [-0.02, 6.56, 27.3], [-0.02, 4.44, 43.85], [2.08, 4.44, 43.87], [2.08, 4.44, 41.79], [-0.02, 4.44, 41.77], [-0.02, 4.44, 39.71], [2.08, 4.44, 39.7], [2.08, 4.44, 37.64], [2.08, 2.26, 37.64], [-0.02, 4.44, 35.57], [2.08, 4.44, 35.57], [2.08, 4.44, 33.5], [2.08, 6.62, 33.5], [-0.02, 4.43, 31.43], [2.08, 4.43, 31.43], [2.08, 4.43, 29.36], [-0.02, 4.43, 29.38], [-0.02, 4.44, 27.33], [2.08, 4.49, 27.3]], "largest_force_eV_per_A": 0.051}, "notes_on_the_results": {"warnings": ["The joined cell has next to no gap in r²SCAN, so the offsets depend on how the states there are filled."]}, "run_times": ["structure search with the learned potential PET-MAD and D3 (150 atoms): 212 s on 16 vCPUs (AMD EPYC).", "r²SCAN+rVV10 potentials and edges of a bulk crystal in our DFT code (5 atoms): 5 s on 16 vCPUs (AMD EPYC).", "HSE06 band edges of a bulk crystal in our DFT code (5 atoms): 25 s on 16 vCPUs (AMD EPYC).", "r²SCAN+rVV10 potentials and edges of a bulk crystal in our DFT code (2 atoms): 6 s on 16 vCPUs (Intel Xeon).", "HSE06 band edges of a bulk crystal in our DFT code (2 atoms): 4 s on 16 vCPUs (AMD EPYC).", "r²SCAN+rVV10 relaxation of a slab in our DFT code, 2 runs (60 to 150 atoms): 168 to 2,705 s each on 16 vCPUs (Intel Xeon).", "r²SCAN+rVV10 single point of a slab in our DFT code, 2 runs (60 to 150 atoms): 143 to 2,080 s each on 16 vCPUs (Intel Xeon).", "r²SCAN+rVV10 relaxation of a slab in our DFT code (90 atoms): 95 s on 16 vCPUs (Intel Xeon).", "r²SCAN+rVV10 single point of a slab in our DFT code (90 atoms): 73 s on 16 vCPUs (Intel Xeon)."]}